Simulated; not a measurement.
{"property": "local vibrational modes of a defect", "host": "In₀.₅Ga₀.₅As, with In and Ga in alternate (001) planes (the real alloy is mostly random)", "formula": "InGaAs2", "defect": "S on a site of As paired with Zn on a site of Ga", "symbol": "S_As–Zn_Ga", "charge": "0", "space_group_of_the_host": "P-4m2", "series": ["Local modes of S on a site of As paired with another defect, in In₀.₅Ga₀.₅As, with In and Ga in alternate (001) planes (the real alloy is mostly random)", "Local modes of S_As–Zn_Ga in In₀.₅Ga₀.₅As, with In and Ga in alternate (001) planes (the real alloy is mostly random), by charge", "Local modes of S_As–Zn_Ga(0) across hosts"], "method": "Every value is calculated by DFT, and not measured, in the plane-wave PAW program VASP 6.6.1, and is in the meta-GGA r²SCAN unless it's under another method's name. The cell has 64 sites, on the lattice of r²SCAN in our DFT code, with a shifted 2×2×2 k-mesh, a cutoff of 500 eV and the PAW files As_GW, Ga_d_GW, In_d, S_GW and Zn_GW. Each run began with a rough one in PBEsol. The form and spin that it starts from were the lowest at this charge in HSE06, in a search of many sites, shapes and spins in our DFT code, on an earlier build, in which this charge is stable for some Fermi levels. That leaves out states whose carrier spreads into the host's bands. Such a search misses a lower form in about 4% of cases. r²SCAN relaxed that start, and moved the light atom (S#1) by ±0.02 Å along three axes. The other force constants began as the perfect supercell's in r²SCAN, with guessed springs for new bonds. Those that a local mode needs were then calculated, by further moves along it, until at least 95% of it lay along calculated moves. That analysis is by our own code. To compare methods, r²SCAN, the screened hybrid HSE06 and the GGAs PBEsol and RPBE were each set to relax the defect in a cell of 64 sites with one k-point, and to move one light atom there along its stiffest axis. All keep that one lattice. Each method's own would change its values. There is no dispersion term, spin–orbit coupling, temperature or zero-point expansion of the lattice.", "lab_check": "For modes of heavier atoms, r²SCAN passed a check against 45 measured lines in semiconductors, with none in an oxide. It found no mode for one. Its harmonic values of the rest were 2.0% off on average and 9% at worst, and its changes between defects in one host were 8% off, with the right sign in 269 of the 270 that were over 3%. HSE06 was about 2% off, and PBEsol and RPBE 3 to 4% too low. Over both H and heavier atoms, 45 isotope shifts were 4.6% off. Most of the measured lines were read in abstracts, reviews and tables, and no mode in a gap of the host's bands was among them.", "known_error": "No larger cell was tried in this host. In silicon, a cell of this size with this k-mesh mostly gave wavenumbers up to 3% lower than one of 216 sites, and another structure for H beside Pt or Ag. Harder PAW files at 950 eV changed 115 defects' modes by 0.5% on average and 7% at most. Moving every atom changed three defects' by at most 0.2%. A mode near a band's edge can count as local in one cell and not in another, and one can be missed if it's weakly localised, above all in a gap, or if it lies mostly on a displaced neighbour. Under 1,000 cm⁻¹ HSE06's values, which come from its forces, are now and then rough. ", "definitions": "A local mode here lies outside the perfect crystal's phonon bands (over 1% above their top, or in a gap and 2.5% clear of them), and has at least 30% of its kinetic energy on the light atoms and their neighbours. The defect's other atoms may have modes of their own, which are given apart, and only where they were calculated and lie over 2% above the bands. The point group is that of the atoms within about 3 Å of the defect, to 0.05 Å. Modes that it makes degenerate are given as one, at their mean, since the cell's shape and its k-points can split them, and can lower the point group too. Wavenumbers are harmonic unless they're called anharmonic, and are for each element's commonest isotope. Whether a mode shows in infrared absorption or Raman scattering isn't calculated. A light atom's force constants and own wavenumbers are with every other atom held, along its three principal axes, and aren't lines of a spectrum. Its quartiles are those of the wavenumbers among which its kinetic energy along that axis is shared once all atoms move. Inside the host's bands these are rough, since they rest mostly on the perfect crystal's force constants, and are no sharp lines. A small v is a vacancy.", "notes": ["The perfect host's force constants were partly calculated with the PAW file In_d_GW in place of In_d."], "structure_in_r²SCAN": {"shape": "One S lies on a 4-fold site of As, with 1 Ga at 2.46 Å, 1 Zn at 2.57 Å and 2 In at 2.62 Å. One Zn lies on a 4-fold site of Ga, with 3 As at 2.46 Å and 1 S at 2.57 Å. Those two atoms are 2.57 Å apart.", "point_group": "Cs", "atoms_Å": {"S#1": "0.000 0.000 0.000", "Ga#2": "-2.037 0.000 1.381", "Zn#3": "2.157 0.000 1.394", "In#4": "0.060 -2.081 -1.583", "In#5": "0.060 2.081 -1.583"}, "largest_force_left_eV/Å": 0.009}, "electrons_in_r²SCAN": {"net_spin_μB": 0, "least_gap_within_one_spin_at_the_k_point_eV": 1.39, "energies_of_other_net_spins_above_it_unrelaxed_with_64_sites_and_one_k_point_eV": {"2 μB": 1.37}}, "top_of_the_host's_phonon_bands_in_r²SCAN": "267 cm⁻¹, from the force constants of a perfect cell of 216 sites. Those lack the long-range field of the longest longitudinal optical waves, which may lie higher, or in a gap. Without that field a gap among the optical bands can also close, and a mode in it then isn't listed.", "local_modes": "In r²SCAN none was found about S#1, whose motion is shared among the host's own modes, or only weakly localised.", "light_atoms_in_r²SCAN": [{"atom": "S#1", "neighbours_Å": {"Ga#2": 2.46, "Zn#3": 2.568, "In#4": 2.615, "In#5": 2.615}, "principal_axes": [{"axis": "0.01 -1.00 -0.01", "force_constant_eV/Å²": 7.31, "own_wavenumber_cm⁻¹": 249, "quartiles_cm⁻¹": [250, 270, 270]}, {"axis": "-0.39 -0.01 0.92", "force_constant_eV/Å²": 6.49, "own_wavenumber_cm⁻¹": 235, "quartiles_cm⁻¹": [230, 250, 260]}, {"axis": "0.92 0.00 0.39", "force_constant_eV/Å²": 4.69, "own_wavenumber_cm⁻¹": 200, "quartiles_cm⁻¹": [200, 200, 220]}]}], "own_wavenumber_of_S#1_along_its_stiffest_axis": {"by_method_with_64_sites_and_one_k_point_cm⁻¹": {"r²SCAN": 248, "HSE06": 250, "PBEsol": 239, "RPBE": 246}, "methods'_range_as_%_of_their_mean": 4.3}, "bonds_by_method_with_64_sites_and_one_k_point_Å": {"S#1–Ga#2": {"r²SCAN": 2.464, "HSE06": 2.462, "PBEsol": 2.462, "RPBE": 2.463}}, "host_crystal": {"primitive_cell_Å": ["4.1530 0.0000 0.0000", "0.0000 4.1530 0.0000", "0.0000 0.0000 5.9224"], "supercell_matrices": {"64 sites": [[2, -2, 0], [2, 2, 0], [0, 0, 2]]}}, "run_times": ["r²SCAN relaxation, force constants and local modes, in VASP, in the small cell, on a 2×2×2 k-mesh (64 atoms): 3,228 s on 32 vCPUs (AMD EPYC).", "r²SCAN relaxation and displacements, in VASP, in the small cell (64 atoms): 757 s on 16 vCPUs (Intel Xeon).", "HSE06 relaxation and displacements, in VASP, in the small cell (64 atoms): 1,558 s on 32 vCPUs (AMD EPYC).", "PBEsol relaxation and displacements, in VASP, in the small cell (64 atoms): 637 s on 16 vCPUs (AMD EPYC).", "RPBE relaxation and displacements, in VASP, in the small cell (64 atoms): 400 s on 16 vCPUs (Intel Xeon).", "r²SCAN single point at another spin, in VASP, in the small cell (64 atoms): 136 s on 32 vCPUs (AMD EPYC)."]}